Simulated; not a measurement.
{"reaction": "Ta(CH3)(OH)2Cl2 + H2O → Ta(OH)3Cl2 + CH4", "what": "Protolysis in the gas: the OH of H2O takes the place of CH3 on Ta, and that leaves with its H.", "about": "One reaction of two uncharged molecules in the gas. The first is a precursor for atomic layer or chemical vapour deposition, a fragment of one or the product of its earlier exchanges, and the other a co-reactant, etchant, by-product or radical that it may meet. Such reactions run where doses overlap, and are only analogues of those on a surface. The reaction was listed by rule, so the same pair may react faster in another way, and its molecules may never have been made. Each is taken as a monomer, though some, such as BH3 and many of Al's, dimerise. Formulas show which atoms are joined, and no multiple bonds.", "method": {"program": "PySCF 2.15.1, in Gaussian basis sets with density fitting. Elements beyond Kr have scalar-relativistic core potentials, and lighter ones no relativity.", "search": "The learned potential OrbMol-v2 searched each molecule's shapes, conformers and spins. It sought the path from random guesses with the bonds half made, and by drawing the free molecules together, and followed each saddle down on both sides. Isomers of one complex are taken to interconvert freely.", "structures": "The lowest few forms of each molecule and the lowest path's saddles were relaxed in ωB97X-D3(BJ), in def2-TZVP with def2-SVP on C and H. So were that path's intermediates, and the reactants' complex and the deepest one where the potential binds them by over 34 kJ/mol, in one whole spin. That functional also gave the harmonic vibrations (by finite differences), the dipoles, the Mayer bond orders and the Hirshfeld charges, whose free atoms are spherical, spin-restricted Hartree–Fock ones.", "energies": "Single points on those structures in def2-TZVPD, with no counterpoise correction. ωB97M-V is the main method, and each molecule has the spin that is lowest in it. Open shells are unrestricted, and so is a singlet saddle, pair's complex or molecule with a partly filled d shell, where ωB97X-D3(BJ) finds that lower. Those states were tested for stability only in that functional, from which the others start. The d⁰ molecules of Cr, Ru and Os were tested too, unless a doubt says otherwise, but are taken as open shells only where all four functionals prefer that by 8 kJ/mol or more, since exact exchange favours it. Other singlet molecules are restricted and untested. r²SCAN has no exact exchange, and usually puts barriers too low. Spin–orbit coupling is left out, but for the levels of free O, OH and halogen atoms, which are from separate first-order PBE0 runs in our DFT code.", "CCSD(T)": "On restricted Hartree–Fock orbitals with a frozen core, in def2-TZVPP, plus MP2's change on going to def2-QZVPP. It isn't extrapolated to a complete basis. Transition metals' outer s and p shells, and the d shells of Ga to Br and In to I, are correlated in these valence bases with no counterpoise correction, which overbinds their saddles and complexes (by up to 26 kJ/mol, or 39%, in a few tests in MP2).", "thermal_terms": "Ideal gases at 1 bar, of rigid rotors with unscaled harmonic vibrations, each in one conformer. The entropy of modes under about 100 cm⁻¹ is damped by Grimme's formula. All the methods share these terms.", "rates": "Transition-state theory from the free reactants over each saddle, with Eckart's tunnelling. That is in series with their meeting, as hard spheres 5 Å across, and with the products' parting, by detailed balance with such a meeting (or for a single product, with its falling apart at kT/h). They're forward rates, in the limit of high pressure, with any complex in a steady state. An error of 10 kJ/mol changes one eightfold at 300 °C. The shared entropies' error can be tenfold too, and isn't in the spread."}, "known_errors": ["Against measurements on small molecules, ωB97M-V missed three of our five marks. Its reaction enthalpies are off by 7 kJ/mol on average (8%) in 27 cases with no transition metal, which passed, and by 20 (24%) in 14 with one, which missed. Its 16 rates of abstraction are off threefold on average, which passed. Its 12 other rates are off twentyfold, and their changes between like cases by 106%, which missed. The worst are its only two of transition metals: Ti(NMe2)4 with NH3 is ten million times too slow, for no known reason, and Fe(CO)4 with H2, which changes spin, 20,000 times too fast. Its 20 activation energies are off by 7 kJ/mol (42%), which missed. In that order CCSD(T), which lacks that Ti case, is off by 6%, 16%, elevenfold, eightfold and 21%. Four more cases have no calculated rate. Nearly all the rates are of silanes and germanes, and none is of Mo, W, Ru, Rh or Ir, nor of an exchange between centres, a silylation, an addition to an oxo or a transfer of O.", "In 47 random cases with a rate, most of them small, a separate search from other random starts gave one over ten times higher in 1 (2%), by 300,000 times, and over ten times lower in 2.", "DFT refines only the potential's lowest saddle for a stage, unless that fails. "], "molecules": {"Ta(CH3)(OH)2Cl2": {"spin": "singlet", "reacting_bonds": ["Ta–C 2.12 Å, order 1.12"], "charges_e": ["Ta +0.73"], "dipole_D": 1.48, "symmetry_number": 1}, "H2O": {"spin": "singlet", "reacting_bonds": ["H–O 0.96 Å, order 1.00"], "dipole_D": 2.05, "symmetry_number": 2}, "Ta(OH)3Cl2": {"spin": "singlet", "reacting_bonds": ["Ta–O 1.85 Å, order 1.20"], "charges_e": ["Ta +0.80"], "dipole_D": 2.68, "symmetry_number": 1}, "CH4": {"spin": "singlet", "reacting_bonds": ["H–C 1.10 Å, order 1.00"], "dipole_D": 0.0, "symmetry_number": 12}}, "reaction_enthalpy_at_298_K_kJ_mol": {"ωB97M-V": -141.3, "PW6B95-D3(BJ)": -141.3, "PBE0-D3(BJ)": -135.2, "r²SCAN-D4": -144.4, "CCSD(T)": -140.3, "range": "9.2 kJ/mol, 7% of their mean size", "signs": "agree"}, "of_which_zero_point_kJ_mol": 2.6, "reaction_entropy_at_298_K_J_mol_K": -11.3, "ωB97M-V_reaction_free_energy_at_1_bar_kJ_mol": {"100 °C": -137.0, "200 °C": -135.8, "300 °C": -134.4, "400 °C": -133.0}, "paths": [{"whole_spin": "singlet", "tries": 312, "path": "The lowest found. A lower one may exist.", "stages": [{"saddle_between": "the reactants' complex and the products' complex, by descents in DFT", "imaginary_mode_cm-1": "1321i", "enthalpy_over_the_free_reactants_at_298_K_kJ_mol": {"ωB97M-V": 15.6, "PW6B95-D3(BJ)": 19.0, "PBE0-D3(BJ)": 12.1, "r²SCAN-D4": 2.9, "CCSD(T)": 16.0, "range": "16.1 kJ/mol, 123% of their mean size", "signs": "agree"}, "of_which_zero_point_kJ_mol": 0.1, "entropy_at_298_K_J_mol_K": -155.4, "parting": ["Ta–C 2.39 Å, order 0.62", "H–O 1.21 Å, order 0.48"], "forming": ["Ta–O 2.15 Å, order 0.58", "H–C 1.42 Å, order 0.39"], "other_bonds_between_the_two": ["Ta–H 2.05 Å, order 0.13"], "charge_on_the_first_reactants_atoms_e": 0.01, "structure_Å": "Ta 0.00 0.00 0.00; C -2.25 -0.80 0.11; H -2.98 -0.77 -0.71; H -1.76 -1.78 0.01; H -2.77 -0.79 1.08; Cl -0.47 -0.06 -2.34; Cl 1.75 1.50 -0.24; O 0.87 -1.66 -0.17; H 1.12 -2.19 -0.93; O -0.12 -0.02 1.86; H -0.62 0.26 2.63; O -1.37 1.65 -0.02; H -1.44 2.11 -0.86; H -1.96 0.59 -0.03"}], "lowest_complexes_found": [{"what": "the reactants' complex", "enthalpy_over_the_free_reactants_at_298_K_kJ_mol": {"ωB97M-V": -56.0, "PW6B95-D3(BJ)": -47.9, "PBE0-D3(BJ)": -46.7, "r²SCAN-D4": -48.7, "range": "9.3 kJ/mol, 19% of their mean size", "signs": "agree"}, "entropy_at_298_K_J_mol_K": -136.5, "parting": ["Ta–C 2.18 Å, order 1.03", "H–O 0.97 Å, order 0.95"], "forming": ["Ta–O 2.33 Å, order 0.35", "H–C 2.67 Å, order 0.00"], "charge_on_the_first_reactants_atoms_e": -0.2}]}], "rates": {"°C": [100, 200, 300, 400], "log10_rate_constant_cm3_per_molecule_and_s": {"ωB97M-V": [-16.2, -15.7, -15.4, -15.1], "PW6B95-D3(BJ)": [-16.7, -16.1, -15.7, -15.3], "PBE0-D3(BJ)": [-15.8, -15.4, -15.0, -14.8], "r²SCAN-D4": [-14.6, -14.4, -14.3, -14.1], "CCSD(T)": [-16.3, -15.8, -15.4, -15.1], "range": [2.1, 1.7, 1.4, 1.2]}, "ωB97M-V_log10_chance_per_collision": [-7.0, -6.5, -6.2, -5.9], "ωB97M-V_limited_at_300_°C_by": "a saddle", "ωB97M-V_tunnelling_factor_at_the_highest_saddle": [2.9, 1.9, 1.6, 1.4]}, "run_times": ["search over shapes, conformers and spins, with the learned potential OrbMol-v2, 4 runs (3 to 11 atoms): 9 to 50 s each on 4 vCPUs (AMD EPYC, Intel Xeon).", "ωB97X-D3(BJ) relaxations and vibrations, and single points in four functionals, in PySCF, 2 runs (9 to 11 atoms): 1,018 to 1,527 s each on 8 vCPUs (AMD EPYC, Intel Xeon).", "ωB97X-D3(BJ) relaxations and vibrations, and single points in four functionals, in PySCF, 2 runs (3 to 5 atoms): 15 to 18 s each on 4 vCPUs (AMD EPYC).", "search for a reaction's path, with the learned potential OrbMol-v2, 2 runs (14 atoms): 371 to 765 s each on 16 vCPUs (AMD EPYC).", "ωB97X-D3(BJ) saddle search and vibrations, and single points in four functionals, in PySCF (14 atoms): 1,342 s on 8 vCPUs (AMD EPYC).", "ωB97X-D3(BJ) relaxation of a complex, its vibrations, and single points in four functionals, in PySCF (14 atoms): 1,394 s on 8 vCPUs (AMD EPYC).", "CCSD(T) in a triple-zeta basis, and MP2 in that and a quadruple-zeta one, in PySCF, 3 runs (9 to 14 atoms): 901 to 5,225 s each on 16 vCPUs (Intel Xeon).", "CCSD(T) in a triple-zeta basis, and MP2 in that and a quadruple-zeta one, in PySCF, 2 runs (3 to 5 atoms): 5 to 7 s each on 4 vCPUs (AMD EPYC)."]}